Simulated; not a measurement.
{"formula": "Sr3Cu4Sn4", "space_group": "Immm", "property": "plasma frequency and Fermi velocity", "method": {"name": "r²SCAN", "program": "The DFT code and BoltzTraP2 26.3.1", "known_error": "In our tests on 28 metals, its plasma frequencies missed the measured ones by 13% in the median and were mostly too high, most of all in the magnets Fe and FeSn, at 1.7 and 2.6 times the measured."}, "notes": ["BoltzTraP2 interpolated the bands from 963 irreducible k-points. The sums over the Fermi surface are at 300 K, without spin–orbit coupling. The plasma frequency is Drude's, unscreened. All electrons are taken to have one mean free path λ, which isn't calculated. Correlations that make electrons heavier are left out."], "values": {"plasma_frequency_eV": 3.88, "rms_fermi_velocity_1e5_m_per_s": 6.07, "resistivity_times_mean_free_path_1e-16_ohm_m2": 20.3, "lowest_plasma_frequency_eV": 3.05, "highest_plasma_frequency_eV": 4.39, "resistivity_times_mean_free_path_along_best_axis_1e-16_ohm_m2": 16.2, "resistivity_times_mean_free_path_along_worst_axis_1e-16_ohm_m2": 34.1}, "structure": {"cell": {"a": 4.553, "b": 4.585, "c": 26.079}, "sites": [["Sr", "2a", 0, 0, 0], ["Sr", "4j", 0.5, 0, 0.1535], ["Cu", "4i", 0, 0, 0.2494], ["Cu", "4j", 0.5, 0, 0.4002], ["Sn", "4i", 0, 0, 0.4453], ["Sn", "4j", 0.5, 0, 0.3007]], "relaxed_in": "r²SCAN", "starting_structure": "a guess, made by putting other elements into a known structure and scaling its cell"}, "ground_state": {"method": "r²SCAN", "program": "dft", "energy_above_hull_meV_per_atom": 46, "magnetic_order": "none"}, "notes_on_the_results": {"notes": ["The plasma frequency is 4.39 eV along a, 4.07 along b and 3.05 along c, with a root mean square of 3.88. On their own k-mesh, these sums have 0.39 states per eV and atom at the Fermi level.", "The resistivity times λ is 16.2 × 10⁻¹⁶ Ω m² along a, 17.6 along b and 34.1 along c, with a harmonic mean of 20.3."]}, "run_times": {"this_property": ["r²SCAN single point with band energies, 7 runs (11 atoms, 200 k-points): from 13 s (bands at 66 k-points) to 38 s (bands at 963 k-points) on 16 vCPUs, summing to 2.6 min.", "BoltzTraP2, band interpolation and Boltzmann transport, 4 runs (11 atoms, 8 bands): from 3 s (66 irreducible k-points) to 7 s (963 irreducible k-points) on 4 vCPUs (Intel Xeon), summing to 20 s.", "Together these used 42 vCPU-minutes."]}}